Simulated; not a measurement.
{"material": "amorphous Ge₃₆Si₇Sb₅Se₄₃.₂Te₈.₈", "family": "chalcogenide glasses", "design": {"Ge": 36, "As": 0, "Sb": 5, "Si": 7, "Ga": 0, "chalcogens": {"Se": 83, "Te": 17}}, "nominal_atomic_percent": {"Ge": 36, "Si": 7, "Sb": 5, "Se": 43.16, "Te": 8.84}, "method": "One small cell of this glass, which a learned potential quenched from the melt. r²SCAN-D3 in the DFT code relaxed the atoms without spin, in a cell whose volume the potential had set, and HSE06 was run on the result. A gap lies between a cell's highest filled and lowest empty levels at Γ. The gap without tail states leaves about four orbitals per hundred atoms out of each band. The formation energy is from the elements' crystals, with no correction. The quench is many orders of magnitude faster than any real melt's, and the glass has no hydrogen or pores, so a deposited film may be denser or lighter. This composition may crystallise or unmix when it is really melted. In tests r²SCAN-D3 lowered the potential's resting cells by 20 to 75 meV/atom, so the potential's structures are approximate.", "check_against_measurements": "None of these values has been checked against measurements.", "atoms_in_the_cell": {"Ge": 29, "Sb": 4, "Se": 35, "Si": 6, "Te": 7}, "shows_crystalline_order": false, "formation_energy_ev_per_atom": -0.14, "r2scan_gap_ev": 1.054, "r2scan_gap_without_tail_states_ev": 1.601, "hse06_gap_ev": 1.382, "hse06_gap_without_tail_states_ev": 1.974, "relaxation": {"converged": true, "steps": 23, "energy_change_ev": -2.383, "largest_force_left_ev_per_angstrom": 0.058}, "structure_from_the_learned_potential": {"cubic_cell_side_angstrom": 13.266, "positions_angstrom": {"Ge": [[0.811, 8.516, 10.029], [2.533, 11.09, 13.045], [4.605, 6.398, 0.891], [8.009, 1.429, 8.571], [4.77, 10.185, 0.321], [9.942, 11.008, 2.039], [0.525, 10.2, 11.931], [11.946, 9.928, 5.93], [12.073, 8.837, 8.443], [8.029, 0.848, 5.718], [4.035, 12.569, 2.854], [8.638, 6.887, 0.625], [7.956, 9.058, 9.733], [4.239, 1.62, 9.183], [9.202, 2.238, 3.937], [10.538, 7.86, 12.096], [8.055, 7.234, 6.876], [6.377, 4.655, 5.016], [6.742, 1.484, 11.898], [11.496, 1.617, 7.9], [1.808, 2.683, 8.645], [1.113, 9.906, 3.136], [6.194, 9.193, 11.691], [3.024, 1.84, 12.72], [13.112, 5.524, 2.387], [7.075, 8.486, 3.403], [0.206, 6.843, 0.189], [4.186, 1.504, 3.983], [4.335, 8.295, 10.309]], "Sb": [[0.012, 6.175, 6.304], [5.015, 6.051, 8.934], [4.661, 10.718, 4.732], [10.205, 4.715, 4.361]], "Se": [[10.024, 0.31, 9.743], [5.432, 3.002, 7.431], [5.681, 12.239, 1.164], [12.152, 6.119, 11.58], [11.532, 3.529, 9.456], [0.582, 3.314, 1.609], [6.351, 0.08, 9.794], [7.852, 11.995, 4.439], [2.338, 9.763, 5.296], [8.08, 3.244, 10.555], [1.1, 2.523, 11.142], [9.909, 8.887, 4.844], [8.2, 9.284, 1.266], [10.937, 0.9, 2.947], [9.276, 12.413, 0.063], [7.304, 10.03, 7.505], [4.613, 8.621, 2.184], [2.119, 2.298, 4.902], [2.041, 5.908, 3.534], [4.392, 3.249, 2.32], [1.86, 12.242, 1.825], [0.586, 0.303, 8.362], [10.603, 11.732, 6.916], [11.079, 2.45, 12.889], [3.073, 12.843, 11.332], [12.616, 12.298, 11.592], [4.753, 2.999, 11.313], [7.459, 6.077, 2.889], [8.536, 4.621, 6.387], [7.849, 6.647, 9.308], [12.328, 3.822, 5.629], [10.346, 9.562, 10.19], [11.261, 6.682, 7.901], [6.516, 6.833, 12.513], [12.685, 11.364, 4.095]], "Si": [[5.648, 1.306, 5.894], [10.165, 2.336, 10.805], [0.95, 0.273, 10.625], [2.268, 3.681, 3.079], [9.765, 1.139, 0.99], [8.901, 10.623, 5.95]], "Te": [[12.164, 9.237, 0.58], [5.338, 6.919, 6.252], [4.361, 12.612, 6.849], [1.827, 5.551, 8.437], [2.793, 9.782, 8.852], [2.72, 7.341, 12.305], [7.73, 2.414, 1.764]]}}, "structure_relaxed_by_dft": {"cubic_cell_side_angstrom": 13.266, "positions_angstrom": {"Ge": [[0.858, 7.528, 9.917], [2.562, 10.968, 12.973], [4.901, 6.363, 1.78], [8.081, 1.766, 8.593], [4.816, 10.157, 0.344], [10.133, 11.133, 2.312], [0.506, 9.994, 11.742], [12.222, 9.925, 5.311], [11.815, 9.157, 8.818], [8.34, 1.103, 5.682], [4.21, 12.45, 2.852], [8.658, 6.914, 0.843], [7.542, 9.56, 9.897], [4.53, 1.384, 9.224], [9.067, 2.578, 3.738], [10.297, 7.843, 12.288], [7.797, 7.542, 6.819], [6.055, 4.837, 5.236], [6.87, 1.259, 11.95], [11.432, 1.284, 7.805], [2.09, 2.141, 8.448], [0.995, 10.212, 2.827], [6.215, 8.839, 12.054], [3.063, 1.7, 12.678], [13.038, 5.184, 2.377], [7.286, 8.971, 3.563], [0.027, 6.668, 0.223], [4.408, 1.461, 3.897], [4.219, 8.157, 10.588]], "Sb": [[13.002, 6.449, 6.281], [5.17, 6.074, 9.145], [4.504, 10.448, 4.646], [9.873, 5.017, 4.542]], "Se": [[10.073, 0.243, 9.712], [5.418, 2.864, 7.406], [5.841, 12.185, 1.148], [11.912, 6.158, 11.587], [11.396, 3.416, 9.059], [0.871, 3.209, 1.389], [6.524, 13.263, 9.608], [8.472, 12.223, 4.301], [1.975, 9.994, 5.13], [8.259, 3.205, 10.979], [1.268, 2.347, 10.917], [9.843, 8.88, 4.547], [8.058, 9.305, 1.229], [11.126, 1.638, 2.904], [9.516, 12.617, 0.309], [7.3, 10.147, 7.059], [4.095, 8.755, 2.142], [2.273, 2.145, 4.735], [1.898, 5.785, 3.574], [4.528, 3.227, 2.218], [2.031, 12.34, 1.712], [0.775, 13.234, 8.352], [10.944, 11.18, 7.122], [11.519, 2.379, 12.668], [3.197, 12.69, 11.301], [12.766, 12.292, 11.812], [4.872, 2.799, 11.321], [6.937, 6.443, 3.333], [8.22, 4.639, 6.52], [7.66, 7.067, 9.376], [12.039, 4.091, 5.664], [10.012, 9.615, 10.583], [10.974, 7.086, 7.885], [6.388, 6.536, 12.917], [12.424, 11.746, 3.703]], "Si": [[5.854, 1.205, 5.82], [10.36, 2.301, 10.729], [1.047, 0.065, 10.608], [2.393, 3.638, 3.001], [10.051, 1.441, 0.917], [9.096, 10.624, 5.837]], "Te": [[12.07, 9.071, 0.664], [5.001, 7.064, 6.541], [4.348, 12.616, 6.66], [1.555, 5.496, 8.199], [2.649, 9.632, 9.21], [2.405, 6.649, 12.039], [8.018, 2.915, 1.281]]}}, "run_times": ["a learned potential's quench at 0.5 K/ps in LAMMPS, 4 melts to a run, 4 runs (399 to 401 atoms): 4,878 to 7,381 s each on 4 vCPUs (AMD EPYC, Intel Xeon).", "a learned potential's quench of 6 small cells in LAMMPS (81 atoms): 300 s on 4 vCPUs (AMD EPYC).", "r²SCAN-D3 relaxation, 6 runs (78 to 81 atoms): 165 to 368 s each on 16 vCPUs (AMD EPYC, Intel Xeon).", "r²SCAN-D3 single point, 6 runs (78 to 81 atoms): 8 to 49 s each on 16 vCPUs (AMD EPYC, Intel Xeon).", "HSE06 single point, 6 runs (78 to 81 atoms): 28 to 46 s each on 16 vCPUs (AMD EPYC, Intel Xeon)."]}